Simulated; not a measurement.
{"property": "ideal biaxial strength", "host": "GaSb", "host_structure": "zinc-blende", "load": "biaxial tension in (1 0 0)", "series": ["Ideal strengths of zinc-blende GaSb", "The ideal strength of zinc-blende crystals in biaxial tension in (1 0 0)"], "definition": "The crystal is stretched equally along x and y, in (1 0 0), as in a strained film. It is free along the normal, and its atoms relax. The stress is the mean of xx and yy. The x axis is along [0 1 0]. The ideal strength is the first peak of the true stress against the engineering strain, along a path that keeps the cell's periodicity and the symmetry that the load leaves. It is an upper bound for a crystal with no defects, and real ones usually fail far below it.", "method": "r²SCAN, PBEsol and RPBE each relaxed the crystal and followed its own path, in VASP 6.6.1 (a patched build), in a cell of 2 atoms with 4,096 k-points and Gaussian smearing of 0.1 eV. All values are from plane waves to 600 eV and the PAW datasets Ga_h and Sb_d_GW. Stresses were corrected for the basis's Pulay stress. An optimiser of ours relaxed whatever the load's symmetry leaves free, until what was left should change the stress by about 1% or 0.02 GPa, though a point, even the peak, can be some 6% high where the crystal is about to give way. The highest point was then nudged, within that symmetry, and relaxed again more tightly. A fall of under 2% or 0.03 GPa isn't counted as a peak. The peak is the highest calculated point, so its strain can be off by half a step, and its stress can be about 2% low. HSE06 is a single point at r²SCAN's peak, on 125 k-points. Its stress is the slope of its energy along that path, with r²SCAN's change to the finer mesh added, so it only estimates its own peak. The runs had no spin, and at the highest stress a start from parallel moments found no lower state. r²SCAN's path was tested near its highest stress, and further back if it was unstable there. The test took the phonons by finite displacements (Phonopy), at the 16 wavevectors of a supercell of 32 atoms with 32 k-points, and long waves in every direction from the elastic constants under that stress. It misses instabilities at other wavevectors, and any that has healed by that strain. Wavevectors are in the conventional cell's reciprocal vectors. Gaps are those on the k-mesh. There is no spin–orbit coupling, zero-point motion or temperature.", "known_errors": "Values of this sort haven't been checked against measurements. In a sample of cases, a finer k-mesh with less smearing moved most peaks by under 1%, but several metals' by up to 7%. Where a curve pauses, the mesh can also decide whether that pause counts as the first peak, and so change the value severalfold. Single points in a second code, our DFT code, on the same structures gave most peak stresses within 2%, and all over 1 GPa within 6%. Where PBEsol's peak was estimated in the same way as HSE06's, as a test, it missed that functional's own by 1% at the median, but by over 10% in a few cases.", "peak_stress_GPa": {"r2SCAN": 7.25, "PBEsol": 5.72, "RPBE": 5.94, "HSE06": 7.89}, "agreement": "The methods span 2.17 GPa, or 32% of their mean size.", "strain_at_the_peak_percent": {"r2SCAN": 16.0, "PBEsol": 12.0, "RPBE": 17.0}, "how_the_path_ends": {"r2SCAN, PBEsol and RPBE": "The stress passes through a smooth peak."}, "earlier_instability": "In r²SCAN no tested phonon or long wave is clearly unstable at a strain of 14.0%, where the stress is 98% of its highest.", "peak_stress_over_modulus_under_this_load_r2SCAN": 0.08, "unstrained_crystal": {"space_group": "F-43m (216)", "conventional_cell_to_which_the_indices_refer": {"r2SCAN": {"a_ang": 6.135}, "PBEsol": {"a_ang": 6.113}, "RPBE": {"a_ang": 6.283}}, "modulus_under_this_load_from_the_elastic_constants_r2SCAN_GPa": 91, "the_same_from_a_parabola_through_the_path's_first_three_points_r2SCAN_GPa": 89, "structure_r2SCAN": {"cell_ang": [[3.068, 3.068, 0.0], [0.0, 3.068, 3.068], [3.068, 0.0, 3.068]], "atoms_ang": ["Ga 0.000 0.000 0.000", "Sb 1.534 1.534 1.534"]}}, "path_r2SCAN": {"columns": ["strain_percent", "stress_GPa", "energy_meV_per_atom", "volume_change_percent", "strain_along_z_percent", "the_Ga–Sb_bond_that_stretches_most_ang", "gap_eV"], "rows": ["0.0 | 0.01 | 0.0 | 0.0 | 0.0 | 2.657 | 0.38", "0.8 | 0.71 | 1.0 | 0.9 | -0.7 | 2.665 | 0.25", "2.0 | 1.69 | 6.2 | 2.3 | -1.7 | 2.677 | 0.06", "4.0 | 3.13 | 23.8 | 4.4 | -3.5 | 2.698 | 0.19", "6.0 | 4.34 | 50.9 | 6.4 | -5.3 | 2.719 | 0.2", "8.0 | 5.34 | 85.9 | 8.2 | -7.3 | 2.741 | 0.0", "10.0 | 6.13 | 127.2 | 9.6 | -9.4 | 2.761 | 0.0", "12.0 | 6.71 | 173.2 | 10.6 | -11.9 | 2.78 | 0.0", "14.0 | 7.09 | 221.9 | 10.6 | -14.9 | 2.796 | 0.0", "16.0 | 7.25 | 271.3 | 9.4 | -18.7 | 2.808 | 0.0", "18.0 | 7.21 | 319.8 | 7.2 | -23.0 | 2.819 | 0.0", "20.0 | 5.92 | 363.6 | -0.3 | -30.7 | 2.811 | 0.0"]}, "tests_of_stability_r2SCAN": {"columns": ["strain_percent", "lowest_phonon", "stiffness_of_the_softest_long_wave_GPa"], "rows": ["14.0 | 1.43 THz at q = (0.5, 0, -0.5) | 4.8"]}, "path_PBEsol_strain_percent_and_stress_GPa": "0.0 0.01; 0.8 0.65; 2.0 1.56; 4.0 2.88; 6.0 3.97; 8.0 4.84; 10.0 5.45; 12.0 5.72; 14.0 5.67; 16.0 5.13", "path_RPBE_strain_percent_and_stress_GPa": "0.0 -0.03; 0.8 0.55; 2.0 1.33; 4.0 2.48; 6.0 3.44; 8.0 4.21; 10.0 4.85; 12.0 5.36; 14.0 5.72; 16.0 5.89; 17.0 5.94; 18.0 5.9; 19.0 5.78", "at_the_highest_stress_r2SCAN": {"space_group": "I-4m2 (119)", "stresses_xx_yy_zz_yz_xz_xy_GPa_tension_positive": [7.25, 7.25, 0.0, 0.0, 0.0, 0.0], "bonds_in_the_cell_with_their_lengths_unstrained_and_here_ang": ["4 Ga–Sb: 2.66 to 2.81"], "structure": {"cell_ang": [[3.558, 3.558, 0.0], [0.0, 3.558, 2.495], [3.558, 0.0, 2.495]], "atoms_ang": ["Ga 0.000 0.000 0.000", "Sb 1.779 1.779 1.248"]}}, "gaps_there_on_HSE06's_mesh_eV": {"HSE06": 0.0, "r2SCAN": 0.0}, "run_times": ["r²SCAN relaxation of the crystal, in VASP (2 atoms): 235 s on 16 vCPUs (AMD EPYC).", "r²SCAN relaxations along the path, in VASP, 2 runs (2 atoms): 572 to 1,217 s each on 16 vCPUs (AMD EPYC, Intel Xeon).", "r²SCAN single point at the peak, and a trial of moments, in VASP (2 atoms): 302 s on 16 vCPUs (AMD EPYC).", "HSE06 single point at the peak, in VASP (2 atoms): 1,391 s on 32 vCPUs (AMD EPYC).", "r²SCAN single point at the peak, in VASP (2 atoms): 26 s on 16 vCPUs (AMD EPYC).", "r²SCAN phonons and stiffness of the unstrained crystal, in VASP (32 atoms): 6,868 s on 32 vCPUs (Intel Xeon).", "r²SCAN phonons and stiffness of the strained crystal, in VASP (32 atoms): 23,407 s on 32 vCPUs (Intel Xeon).", "PBEsol relaxation of the crystal, in VASP (2 atoms): 38 s on 16 vCPUs (AMD EPYC).", "PBEsol relaxations along the path, in VASP (2 atoms): 523 s on 16 vCPUs (Intel Xeon).", "RPBE relaxation of the crystal, in VASP (2 atoms): 53 s on 16 vCPUs (AMD EPYC).", "RPBE relaxations along the path, in VASP (2 atoms): 970 s on 16 vCPUs (AMD EPYC)."]}